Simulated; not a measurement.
{"property": "segregation of a dopant, solute or vacancy to a planar fault", "host": "InSb", "host_structure": "zinc-blende", "fault": "intrinsic stacking fault on (1 1 1)", "guest": "a vacancy of Sb, at a charge of +1", "series": ["Guests on sites of Sb at the intrinsic stacking fault on (1 1 1) in zinc-blende InSb"], "definition": "A segregation energy is that of the cell with the guest at a site, less that with it at the reference, 8.1 Å from the fault's middle. A negative one means that the fault binds the guest. The cell has a uniform background of opposite charge, and no free carriers. The record is for this charge alone, which needn't be the stable one. The fault is polar: in r²SCAN an electron's potential energy steps by +0.004 eV across it, as the height rises towards the cation face. So a positive guest lies 0.004 eV higher anywhere below the fault, until free carriers screen the step. Its energies are shifted to count from the crystal on the other side, with the repeated cell's own field taken out. Every method takes r²SCAN's step, so they agree more than they otherwise would. ", "method": "r²SCAN in VASP 6.6.1, with plane waves and PAW, in a fixed periodic cell of 120 sites, in which the faults lie 19 Å apart and the guest 16.1 Å from its images. The learned potential PET-MAD, which knows no charge, relaxed 15 starts, with the guest or its neighbours pushed off each site. r²SCAN relaxed every atom, from each ideal site and from a form off it, shaken and without symmetry. It took the PAW files Sb_GW and In, and our own optimiser moved the atoms. Any Bader charges are critic2's, on VASP's grid, and any moments are within the PAW spheres. The plane waves had a cutoff of 350 eV, with Gaussian smearing of 0.01 eV, and energies are taken to zero width. The k-mesh was 2×2×1, shifted off Γ. Each final structure was run with and without spin, unless it had closed shells and a gap of over 0.4 eV, and the lower state kept. HSE06 and PBEsol repeated the main sites as single points on r²SCAN's structures, at 350 and 350 eV. The structures were scaled by 0.996 for PBEsol, which brings the pure host to that functional's own volume. HSE06 began from r²SCAN's spin, at the one k-point (¼, ¼, ¼) and with a coarser grid for the orbitals, and its energies add r²SCAN's change from those to its own mesh and grid. There is no spin–orbit coupling, and no vibration or temperature. Neighbours are listed out to 3.47 Å, or to 1.22 times the nearest one's distance if that is more. The clean fault's and the perfect crystal's values are from smaller cells, with their own meshes and cutoffs. VASP's warning BRMIX is harmless where it comes from starting a charged cell with neutral atoms' densities.", "known_errors": "No segregation energy has been checked against a measurement. Wider or longer cells moved ten guests' energies by 0.003 eV (3%) on average, and at most by 0.019. A search with about three times the starts, and harder shakes, changed one of 32 cases drawn at random by over 0.01 eV: an interstitial H, by 0.08. None of those guests had a lone pair. Any checks and tests that are quoted were made in another program, our DFT code, on like cells. On 33 cases in semiconductors, the two programs' segregation energies differed on average by 0.005 eV (2%) in r²SCAN and 0.004 (2%) in HSE06, and at most by 0.04 of 1.5 eV.", "doubts": ["Some of these results are doubtful; see the notes after them."], "segregation_energy_on_the_site_nearest_the_fault's_middle_eV": {"r2SCAN": -0.049, "HSE06": -0.051, "PBEsol": -0.056}, "agreement": "The methods agree on the sign. They span 0.007, or 13% of their mean size.", "sites": [{"height_ang": -0.48, "segregation_energy_eV": {"r2SCAN": -0.049, "HSE06": -0.051, "PBEsol": -0.056}, "r2SCAN": {"without_the_guest": {"stacking": "hexagonal", "neighbours_ang": "3 In at 2.844, 1 In at 2.855"}, "neighbours_ang": "1 In at 2.260, 1 In at 2.279, 1 In at 3.356, 1 In at 3.399", "gap_on_a_mesh_that_misses_the_band_edges_eV": 0.77}}, {"height_ang": 3.33, "segregation_energy_eV": {"r2SCAN": -0.005, "HSE06": -0.016, "PBEsol": -0.009}, "r2SCAN": {"without_the_guest": {"stacking": "hexagonal", "neighbours_ang": "3 In at 2.843, 1 In at 2.854"}, "neighbours_ang": "1 In at 2.254, 1 In at 2.260, 1 In at 3.379", "gap_on_a_mesh_that_misses_the_band_edges_eV": 0.75}}, {"height_ang": -4.28, "segregation_energy_eV": {"r2SCAN": 0.005}, "r2SCAN": {"without_the_guest": {"stacking": "cubic", "neighbours_ang": "4 In at 2.843"}, "neighbours_ang": "1 In at 2.257, 1 In at 2.274, 1 In at 3.371, 1 In at 3.386", "gap_on_a_mesh_that_misses_the_band_edges_eV": 0.75}}, {"height_ang": 7.12, "segregation_energy_eV": {"r2SCAN": 0.031}, "r2SCAN": {"without_the_guest": {"stacking": "cubic", "neighbours_ang": "4 In at 2.842"}, "neighbours_ang": "2 In at 2.255, 1 In at 3.394, 1 In at 3.465", "gap_on_a_mesh_that_misses_the_band_edges_eV": 0.72}}, {"height_ang": -8.07, "role": "the reference", "stands_at_eV": 0.004, "r2SCAN": {"without_the_guest": {"stacking": "cubic", "neighbours_ang": "4 In at 2.842"}, "neighbours_ang": "1 In at 2.245, 1 In at 2.253, 1 In at 3.387, 1 In at 3.395", "gap_on_a_mesh_that_misses_the_band_edges_eV": 0.74}}], "clean_fault_r2SCAN": {"energy_mJ_per_m2": 34.8, "expansion_along_the_normal_ang": 0.02, "volume_for_each_site_ang3": 35.42}, "perfect_crystal_r2SCAN": {"space_group": "F-43m (216)", "unstrained_cell_to_which_the_indices_refer": {"a_ang": 6.566, "b_ang": 6.566, "c_ang": 6.566, "alpha": 90.0, "beta": 90.0, "gamma": 90.0}, "bulk_modulus_at_fixed_shape_and_sites_GPa": 43, "unstrained_gap_on_its_own_denser_mesh_eV": 0.0}, "structures_r2SCAN": {"about": "The atoms are those nearest the guest, in Å from it, with z along the fault's normal.", "cell_ang": [[13.928, -8.041, 0.0], [0.0, 16.083, 0.0], [0.0, 0.0, 18.974]], "at_a_height_of_-0.48_ang": ["In -0.295 -2.053 0.899", "In -1.940 0.785 0.902", "In 2.732 1.577 1.146", "In -0.041 -0.024 -3.399", "Sb 2.067 -3.788 0.070", "Sb -2.249 3.688 0.069", "Sb -0.015 -2.649 3.733", "Sb -2.311 -3.957 0.020", "Sb -2.302 1.313 3.740", "Sb -4.589 -0.025 0.018", "Sb 2.363 1.365 -3.793", "Sb 2.281 4.086 -0.017", "Sb 4.680 -0.067 -0.017", "Sb 2.294 1.326 3.904", "Sb -0.013 -2.784 -3.815", "Sb -2.418 1.381 -3.815", "In -0.080 -0.048 4.833"], "at_the_reference": ["In 0.001 2.207 0.408", "In 0.000 0.362 -2.223", "In 2.768 -1.603 1.114", "In -2.774 -1.607 1.118", "Sb 0.001 2.559 3.423", "Sb -0.001 -2.364 -3.564", "Sb -2.267 3.956 -0.038", "Sb 2.269 3.956 -0.037", "Sb -2.270 1.367 -3.728", "Sb 2.267 1.368 -3.729", "Sb 2.314 -1.350 3.856", "Sb -2.314 -1.350 3.859", "Sb 4.702 0.045 -0.047", "Sb -4.702 0.044 -0.047", "Sb 2.316 -4.105 -0.044", "Sb -2.319 -4.107 -0.043"]}, "notes_on_the_results": {"doubts": ["The two farthest sites differ by 0.031 eV, or 63% of the largest energy near the fault, so the reference is that uncertain."]}, "run_times": ["r²SCAN relaxation of the perfect crystal, in VASP (2 atoms): 174 s on 16 vCPUs (AMD EPYC).", "r²SCAN relaxation of a fault, with single points of it and of the perfect crystal, in VASP, 2 runs (10 to 28 atoms): 151 to 492 s each on 32 vCPUs (Intel Xeon).", "a search of a guest's sites and forms on the learned potential PET-MAD (120 atoms): 52 s on 16 vCPUs (AMD EPYC).", "r²SCAN runs of the wide cell without a guest, in VASP, 2 runs (120 atoms): 391 to 1,441 s each on 32 vCPUs (AMD EPYC).", "r²SCAN relaxation and single point of a guest at one site, in VASP, 10 runs (119 atoms): 661 to 5,283 s each on 32 vCPUs (AMD EPYC, Intel Xeon).", "HSE06 single points on r²SCAN's structures, in VASP, 3 runs (119 atoms): 960 to 1,233 s each on 32 vCPUs (Intel Xeon).", "PBEsol search for the perfect crystal's volume, in VASP (2 atoms): 21 s on 16 vCPUs (Intel Xeon).", "PBEsol single points on r²SCAN's structures, in VASP, 3 runs (119 atoms): 193 to 248 s each on 32 vCPUs (AMD EPYC)."]}